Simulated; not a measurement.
{"formula": "Ca4SiBr4", "space_group": "C2/m", "property": "band gap", "method": {"name": "HSE06, without phonons or spin–orbit coupling, but for the values that name the coupling", "program": "dft", "known_error": "In our tests on 27 semiconductors to which it gave under 1 eV, HSE06 missed the measured gap by 0.2 eV on average."}, "notes": ["Coordinates of k are in the reciprocal axes of the conventional cell."], "values": {"band_gap_eV": 0.97, "gap_type": "indirect", "valence_top_at": "Γ", "conduction_bottom_at": "zone-boundary point k = (1, 0, 0)", "least_direct_gap_eV": 1.07, "least_direct_gap_at": "zone-boundary point k = (1, 0, 0)", "band_gap_with_spin_orbit_eV": 0.97}, "structure": {"cell": {"a": 14.185, "b": 4.28, "c": 10.211, "beta": 119.26}, "sites": [["Ca", "4i", 0.1864, 0, 0.2833], ["Ca", "4i", 0.4153, 0, 0.0988], ["Si", "2a", 0, 0, 0], ["Br", "4i", 0.1972, 0, 0.7969], ["Br", "4i", 0.3856, 0, 0.5834]], "relaxed_in": "r²SCAN+rVV10", "starting_structure": "a guess, made by putting other elements into another crystal's structure, and relaxing or resizing it with learned potentials"}, "ground_state": {"method": "r²SCAN+rVV10", "program": "dft", "energy_above_hull_meV_per_atom": 0, "band_gap_eV": 0.59, "magnetic_order": "none"}, "notes_on_the_results": {"notes": ["Spin–orbit coupling doesn't change the gap in r²SCAN on this structure, and so is taken not to change HSE06's."]}, "run_times": {"this_property": ["HSE06 single point with band energies (9 atoms, 81 k-points, bands at 5 k-points): 33 s on 16 vCPUs (Intel Xeon).", "r²SCAN single point, 2 runs (9 atoms): 11 s (36 k-points) and 20 s (144 k-points) on 4 vCPUs (Intel Xeon).", "r²SCAN single point with band energies (9 atoms, 108 k-points, bands at 140 k-points): 16 s on 16 vCPUs (Intel Xeon).", "r²SCAN single point with band energies (9 atoms, 108 k-points, bands at 21 k-points): 21 s on 4 vCPUs (Intel Xeon).", "r²SCAN+SOC single point with band energies (9 atoms, 81 k-points, with a search for the band edges over many further k-points): 22 s on 16 vCPUs (Intel Xeon).", "Together these used 22 vCPU-minutes.", "Of these, the runs added for a study of the band edges with spin–orbit coupling (methods run: r²SCAN, r²SCAN+SOC) used 14 vCPU-minutes.", "A calculation may also rest on runs that weren't added for it."]}}